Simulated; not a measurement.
{"title": "Electromigration through the bulk of Al2Sc: activation energies and diffusion coefficients", "crystal": {"formula": "Al2Sc", "structure": "C15", "space group": "Fd-3m (227)", "r²SCAN conventional cell's edges in Å, and its angles": [7.557, 7.557, 7.557, 90.0, 90.0, 90.0]}, "method": "Plane-wave PAW DFT in our DFT code, in a periodic cell of 96 sites, at the perfect crystal's lattice at 0 K, with no spin–orbit coupling or zero-point energy. The learned potential PET-MAD proposed the starting structures, and gives none of the values. Structures and vibrations are r²SCAN's, without spin, with 0.25 eV of Gaussian smearing and k-points about 0.24 Å⁻¹ apart. Energies are single points on an interpolated mesh that is three times as fine, extrapolated from 0.15 eV of smearing to none, each with a search for lower electronic and magnetic states at 0.42 Å⁻¹. PBEsol and RPBE take those structures, scaled to their own volumes of the crystal. The smooth cutoff's middle is 360 eV in r²SCAN and 360 eV in the others. Each energy is corrected to zero pressure, by r²SCAN's stress and bulk modulus. Saddles are from climbing-image elastic bands, and each carrier counts only the lowest routes that were found.", "lab_check": "This method missed its lab check. The main method differed from the measured values of 12 energies of vacancies' formation and migration by 12% on average; 5 elements' activation energies of self-diffusion by 3% on average; 5 elements' diffusion coefficients at high temperatures by a factor of 6.9 on average (all too low); 7 tracers' activation energies in compounds by 27% on average (5 too high); and 4 tracers' diffusion coefficients in compounds by a factor of 110 on average (all too low). Those are in Al, Co, Cu, Mo, MoSi2, Ni2Si, Ni3Al, NiAl, TiAl and W, and we found no firm value for Ru, Rh or Ir. Only the compounds' tracers were outside our limits. Compounds were taken as exactly stoichiometric, though a slight excess of one element can move their energies by more than these misses.", "our_tests": "In r²SCAN, in five or six crystals of high symmetry, cells of over twice the size moved 24 single defects' formation energies by 2% on average (0.13 eV at most), and 10 vacancies' barriers by 2% (0.08 eV). One of those cells' 9 searches for an interstitial missed its lowest form, by 0.2 eV. Denser k-points moved such energies by under 1% on average, and prefactors by up to threefold. A second search, on another potential, repeated 20 of 20 defects' barriers, and VASP's single points differed on 13 by under 1% on average (0.04 eV at most). A search can still miss a lower form or route. ", "about": "A current moves atoms by biasing their diffusion, and this gives that diffusion through the bulk, from the listed carriers alone. Their walks' count of parallel paths can be threefold off. A narrow line's surfaces and boundaries are usually faster. An activation energy is the slope of an Arrhenius plot at 300 °C, and includes the carrier's formation. An element's D is its drift speed under a unit force on its atoms, times kT. It counts only net transport. Cycles that swap like atoms add nothing to it, so a tracer can diffuse many times faster, with a lower activation energy. The faster element's drift first changes the composition, while a void needs whole formula units to leave, whose D is that with the composition kept. The divacancy has one vacancy of each element, and an antisite's vacancy is on the sites that the antisite has joined. Defects are dilute and in equilibrium, which a real film may be far from at 400 °C or less. All methods take their entropies from r²SCAN's classical harmonic vibrations, with any under 1.0 THz raised to that, and with an even thermal expansion to first order. Electrons' and spins' entropies are left out. A compound's formation energies are effective ones: the slope of the Arrhenius plot of a defect's number at 300 °C, at a fixed composition, which is about zero for the defect that holds an excess. An excess of either element is held in solution, though a real crystal may shed it as another phase. The temperatures stand for a working chip, an accelerated test and the hottest step in making its wiring, at zero pressure. The current's force isn't calculated here.", "carriers that rest as other defects, in r²SCAN": {"Sc interstitial": "Sc on Al's site and Al interstitial"}, "by composition": {"stoichiometric": {"in any direction": {"each carrier's activation energy at its limiting saddle, eV": {"Al vacancy": {"r²SCAN": 2.23, "PBEsol": 1.98, "RPBE": 1.88}, "Sc vacancy": {"r²SCAN": 2.94, "PBEsol": 3.01, "RPBE": 2.66}, "Al antisite with a vacancy": {"r²SCAN": 4.93, "PBEsol": 4.67, "RPBE": 4.31}, "Sc antisite with a vacancy": {"r²SCAN": 3.86, "PBEsol": 3.43, "RPBE": 3.29}, "divacancy": {"r²SCAN": 4.23, "PBEsol": 4.23, "RPBE": 3.79}, "Al interstitial": {"r²SCAN": 4.17, "PBEsol": 3.79, "RPBE": 3.71}, "Sc interstitial": {"r²SCAN": 5.41, "PBEsol": 4.89, "RPBE": 5.11}}, "Al": {"set mainly, in r²SCAN at 300 °C, by the": "Al vacancy", "activation energy, eV": {"r²SCAN": 2.23, "PBEsol": 1.98, "RPBE": 1.88, "spread": "0.35 eV, or 17% of their mean size"}, "r²SCAN prefactor, cm²/s": 0.07, "r²SCAN activation volume, in atoms' volumes": 0.66, "log10 of D, in cm²/s": {"100 °C": {"r²SCAN": -31.3, "PBEsol": -27.9, "RPBE": -26.5, "spread": 4.8}, "300 °C": {"r²SCAN": -20.8, "PBEsol": -18.6, "RPBE": -17.7, "spread": 3.1}, "400 °C": {"r²SCAN": -17.9, "PBEsol": -16.0, "RPBE": -15.2, "spread": 2.7}}}, "Sc": {"set mainly, in r²SCAN at 300 °C, by the": "Sc vacancy", "activation energy, eV": {"r²SCAN": 2.94, "PBEsol": 3.01, "RPBE": 2.66, "spread": "0.36 eV, or 12% of their mean size"}, "r²SCAN prefactor, cm²/s": 0.05, "r²SCAN activation volume, in atoms' volumes": 1.45, "log10 of D, in cm²/s": {"100 °C": {"r²SCAN": -41.0, "PBEsol": -41.9, "RPBE": -37.2, "spread": 4.7}, "300 °C": {"r²SCAN": -27.2, "PBEsol": -27.8, "RPBE": -24.6, "spread": 3.2}, "400 °C": {"r²SCAN": -23.3, "PBEsol": -23.8, "RPBE": -21.2, "spread": 2.6}}}, "whole formula units": {"set mainly, in r²SCAN at 300 °C, by the": "Sc vacancy", "activation energy, eV": {"r²SCAN": 2.94, "PBEsol": 3.01, "RPBE": 2.66, "spread": "0.36 eV, or 12% of their mean size"}, "r²SCAN prefactor, cm²/s": 0.2, "r²SCAN activation volume, in atoms' volumes": 1.45, "log10 of D, in cm²/s": {"100 °C": {"r²SCAN": -40.5, "PBEsol": -41.5, "RPBE": -36.7, "spread": 4.8}, "300 °C": {"r²SCAN": -26.7, "PBEsol": -27.3, "RPBE": -24.2, "spread": 3.1}, "400 °C": {"r²SCAN": -22.8, "PBEsol": -23.3, "RPBE": -20.7, "spread": 2.6}}}}}, "0.2 at.% more Al": {"in any direction": {"each carrier's activation energy at its limiting saddle, eV": {"Al vacancy": {"r²SCAN": 2.76, "PBEsol": 2.45, "RPBE": 2.34}, "Sc vacancy": {"r²SCAN": 1.88, "PBEsol": 2.06, "RPBE": 1.74}, "Al antisite with a vacancy": {"r²SCAN": 2.28, "PBEsol": 2.3, "RPBE": 2.01}, "Sc antisite with a vacancy": {"r²SCAN": 5.98, "PBEsol": 5.33, "RPBE": 5.13}, "divacancy": {"r²SCAN": 3.7, "PBEsol": 3.76, "RPBE": 3.33}, "Al interstitial": {"r²SCAN": 3.64, "PBEsol": 3.32, "RPBE": 3.26}, "Sc interstitial": {"r²SCAN": 6.47, "PBEsol": 5.84, "RPBE": 6.03}}, "Al": {"set mainly, in r²SCAN at 300 °C, by the": "Al vacancy", "activation energy, eV": {"r²SCAN": 2.74, "PBEsol": 2.45, "RPBE": 2.34, "spread": "0.40 eV, or 16% of their mean size"}, "r²SCAN prefactor, cm²/s": 0.8, "r²SCAN activation volume, in atoms' volumes": 0.76, "log10 of D, in cm²/s": {"100 °C": {"r²SCAN": -36.2, "PBEsol": -33.0, "RPBE": -31.5, "spread": 4.7}, "300 °C": {"r²SCAN": -24.2, "PBEsol": -21.5, "RPBE": -20.5, "spread": 3.7}, "400 °C": {"r²SCAN": -20.6, "PBEsol": -18.3, "RPBE": -17.4, "spread": 3.2}}}, "Sc": {"set mainly, in r²SCAN at 300 °C, by the": "Sc vacancy", "activation energy, eV": {"r²SCAN": 1.88, "PBEsol": 2.06, "RPBE": 1.74, "spread": "0.32 eV, or 17% of their mean size"}, "r²SCAN prefactor, cm²/s": 0.0002, "r²SCAN activation volume, in atoms' volumes": 1.27, "log10 of D, in cm²/s": {"100 °C": {"r²SCAN": -29.2, "PBEsol": -31.6, "RPBE": -27.3, "spread": 4.3}, "300 °C": {"r²SCAN": -20.3, "PBEsol": -21.9, "RPBE": -19.1, "spread": 2.8}, "400 °C": {"r²SCAN": -17.9, "PBEsol": -19.2, "RPBE": -16.8, "spread": 2.4}}}, "whole formula units": {"set mainly, in r²SCAN at 300 °C, by the": "Al vacancy", "activation energy, eV": {"r²SCAN": 2.74, "PBEsol": 2.23, "RPBE": 2.33, "spread": "0.51 eV, or 21% of their mean size"}, "r²SCAN prefactor, cm²/s": 1.0, "r²SCAN activation volume, in atoms' volumes": 0.76, "log10 of D, in cm²/s": {"100 °C": {"r²SCAN": -36.0, "PBEsol": -32.9, "RPBE": -31.3, "spread": 4.7}, "300 °C": {"r²SCAN": -24.0, "PBEsol": -21.7, "RPBE": -20.3, "spread": 3.7}, "400 °C": {"r²SCAN": -20.4, "PBEsol": -18.8, "RPBE": -17.3, "spread": 3.1}}}}}, "0.2 at.% more Sc": {"in any direction": {"each carrier's activation energy at its limiting saddle, eV": {"Al vacancy": {"r²SCAN": 1.7, "PBEsol": 1.51, "RPBE": 1.42}, "Sc vacancy": {"r²SCAN": 4.0, "PBEsol": 3.96, "RPBE": 3.58}, "Al antisite with a vacancy": {"r²SCAN": 7.58, "PBEsol": 7.03, "RPBE": 6.6}, "Sc antisite with a vacancy": {"r²SCAN": 1.74, "PBEsol": 1.54, "RPBE": 1.45}, "divacancy": {"r²SCAN": 4.76, "PBEsol": 4.7, "RPBE": 4.24}, "Al interstitial": {"r²SCAN": 4.7, "PBEsol": 4.27, "RPBE": 4.17}, "Sc interstitial": {"r²SCAN": 4.35, "PBEsol": 3.95, "RPBE": 4.19}}, "Al": {"set mainly, in r²SCAN at 300 °C, by the": "Al vacancy", "activation energy, eV": {"r²SCAN": 1.7, "PBEsol": 1.51, "RPBE": 1.42, "spread": "0.28 eV, or 18% of their mean size"}, "r²SCAN prefactor, cm²/s": 0.004, "r²SCAN activation volume, in atoms' volumes": 0.58, "log10 of D, in cm²/s": {"100 °C": {"r²SCAN": -25.4, "PBEsol": -22.7, "RPBE": -21.6, "spread": 3.8}, "300 °C": {"r²SCAN": -17.4, "PBEsol": -15.6, "RPBE": -14.9, "spread": 2.5}, "400 °C": {"r²SCAN": -15.1, "PBEsol": -13.7, "RPBE": -13.0, "spread": 2.1}}}, "Sc": {"set mainly, in r²SCAN at 300 °C, by the": "Sc antisite with a vacancy", "activation energy, eV": {"r²SCAN": 1.73, "PBEsol": 1.53, "RPBE": 1.45, "spread": "0.28 eV, or 18% of their mean size"}, "r²SCAN prefactor, cm²/s": 3e-05, "r²SCAN activation volume, in atoms' volumes": 0.57, "log10 of D, in cm²/s": {"100 °C": {"r²SCAN": -28.0, "PBEsol": -25.3, "RPBE": -24.2, "spread": 3.8}, "300 °C": {"r²SCAN": -19.8, "PBEsol": -18.1, "RPBE": -17.3, "spread": 2.5}, "400 °C": {"r²SCAN": -17.6, "PBEsol": -16.1, "RPBE": -15.4, "spread": 2.2}}}, "whole formula units": {"set mainly, in r²SCAN at 300 °C, by the": "Sc antisite with a vacancy", "activation energy, eV": {"r²SCAN": 1.73, "PBEsol": 1.53, "RPBE": 1.45, "spread": "0.28 eV, or 18% of their mean size"}, "r²SCAN prefactor, cm²/s": 8e-05, "r²SCAN activation volume, in atoms' volumes": 0.57, "log10 of D, in cm²/s": {"100 °C": {"r²SCAN": -27.5, "PBEsol": -24.8, "RPBE": -23.7, "spread": 3.8}, "300 °C": {"r²SCAN": -19.3, "PBEsol": -17.6, "RPBE": -16.9, "spread": 2.4}, "400 °C": {"r²SCAN": -17.1, "PBEsol": -15.6, "RPBE": -15.0, "spread": 2.1}}}}}}, "for reference, copper, calculated alike": {"set mainly, in r²SCAN at 300 °C, by the": "Cu vacancy", "activation energy, eV": {"r²SCAN": 1.96, "PBEsol": 2.07, "RPBE": 1.68, "spread": "0.39 eV, or 20% of their mean size"}, "r²SCAN prefactor, cm²/s": 0.05, "r²SCAN activation volume, in atoms' volumes": 0.83, "log10 of D, in cm²/s": {"100 °C": {"r²SCAN": -27.8, "PBEsol": -29.3, "RPBE": -24.1, "spread": 5.2}, "300 °C": {"r²SCAN": -18.6, "PBEsol": -19.5, "RPBE": -16.1, "spread": 3.4}, "400 °C": {"r²SCAN": -16.0, "PBEsol": -16.8, "RPBE": -13.9, "spread": 2.9}}}, "doubts": ["Some of these results are doubtful; see the notes after them."], "notes_on_the_results": {"doubts": ["For the Al interstitial: The potential's search left paths untried or unsettled that might be lower.", "For the Sc interstitial: The potential's search left paths untried or unsettled that might be lower."]}}